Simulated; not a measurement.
{"series": "Ti at the grain boundaries of Ir (fcc)", "what_changes": "the boundary", "about": "These values are gathered from the members' own records, and the series may have further members that aren't given here. A pair of members is compared in the methods that have both. The methods disagree on it if two put it in opposite orders, each by more than any stated margin, and it's otherwise too close to tell if one is within that margin. Signs are counted likewise. A percentage is null where the mean size is within the margin. Agreement between methods doesn't show that they're right.", "quantities": [{"quantity": "segregation energy, in eV: the guest's lowest form at the boundary less its lowest in the bulk, so negative where it's bound", "methods_and_checks": ["r²SCAN relaxations, from a learned potential's search, with the other methods as single points on those structures, scaled to their own lattices. They're at 0 K, with one guest in a small periodic cell. In our tests on 14 cases in metals, twice the area moved the lowest segregation energy by 0.04 eV on average (6% of the mean size, and at most 0.20 eV), and the change in the work of separation by 0.05 eV on average (5% of the mean size, and at most 0.39 eV). Harder searches on other potentials found a form over 0.05 eV lower, in the bulk or at the boundary, in none of 40 random cases, and on the faces in 1 of 40. This sort missed its lab check, of segregation energies in metals. Differences between guests' enthalpies in one metal were off by 0.43 eV, or 139% of their measured size. The median of three of our higher-energy boundaries stood for a polycrystal. Ours is the lowest site's energy at 0 K, while a measurement is made hot, and averages over many sites."], "members": [{"member": "Σ3 (111)[1-10] symmetric tilt boundary", "r²SCAN": -0.14, "PBEsol": -0.13, "RPBE": -0.12}, {"member": "Σ11 (113)[1-10] symmetric tilt boundary", "r²SCAN": 0.0, "PBEsol": 0.0, "RPBE": 0.0}, {"member": "Σ3 (112)[1-10] symmetric tilt boundary", "r²SCAN": -0.08, "PBEsol": -0.07, "RPBE": -0.08}, {"member": "Σ9 (221)[1-10] symmetric tilt boundary", "r²SCAN": -0.23, "PBEsol": -0.21, "RPBE": -0.21}, {"member": "Σ5 (001) twist boundary", "r²SCAN": -0.19, "PBEsol": -0.18, "RPBE": -0.17}, {"member": "Σ7 (321)[-111] symmetric tilt boundary", "r²SCAN": -0.03, "PBEsol": -0.04, "RPBE": -0.04}, {"member": "Σ9 (114)[1-10] symmetric tilt boundary", "r²SCAN": -0.41, "PBEsol": -0.44, "RPBE": -0.42}, {"member": "Σ5 (210)[001] symmetric tilt boundary", "r²SCAN": -0.12, "PBEsol": -0.12, "RPBE": -0.11}, {"member": "Σ5 (310)[001] symmetric tilt boundary", "r²SCAN": -0.24, "PBEsol": -0.22, "RPBE": -0.21}], "agreement": {"margin": 0.05, "all methods": {"on_each_member's_sign": {"agree": 7, "disagree": 0, "too_close_to_tell": 2}, "on_each_pair's_order": {"agree": 27, "disagree": 0, "too_close_to_tell": 9}}, "PBEsol against r²SCAN": {"on_each_member's_sign": {"agree": 7, "disagree": 0, "too_close_to_tell": 2}, "on_each_pair's_order": {"agree": 28, "disagree": 0, "too_close_to_tell": 8}, "mean_difference": 0.00333, "mean_absolute_difference_as_percent_of_the_mean_size": 7.6, "mean_absolute_difference_in_changes_between_members_as_percent_of_their_mean_size": 12.1}, "RPBE against r²SCAN": {"on_each_member's_sign": {"agree": 7, "disagree": 0, "too_close_to_tell": 2}, "on_each_pair's_order": {"agree": 27, "disagree": 0, "too_close_to_tell": 9}, "mean_difference": 0.00889, "mean_absolute_difference_as_percent_of_the_mean_size": 8.3, "mean_absolute_difference_in_changes_between_members_as_percent_of_their_mean_size": 11.7}}}, {"quantity": "change in the ideal work of separation, in eV for each guest, when the boundary is parted into two free faces, with the guest in its lowest form on or just under either face", "methods_and_checks": ["r²SCAN relaxations, from a learned potential's search, with the other methods as single points on those structures, scaled to their own lattices. They're at 0 K, with one guest in a small periodic cell. In our tests on 14 cases in metals, twice the area moved the lowest segregation energy by 0.04 eV on average (6% of the mean size, and at most 0.20 eV), and the change in the work of separation by 0.05 eV on average (5% of the mean size, and at most 0.39 eV). Harder searches on other potentials found a form over 0.05 eV lower, in the bulk or at the boundary, in none of 40 random cases, and on the faces in 1 of 40. This sort passed its lab check, of the sign of a guest's effect on cohesion in metals. Most of those measurements are loose, and the size of the change is unchecked."], "members": [{"member": "Σ3 (111)[1-10] symmetric tilt boundary", "r²SCAN": -0.35, "PBEsol": -0.29, "RPBE": -0.31}, {"member": "Σ11 (113)[1-10] symmetric tilt boundary", "r²SCAN": -0.13, "PBEsol": -0.12, "RPBE": -0.12}, {"member": "Σ3 (112)[1-10] symmetric tilt boundary", "r²SCAN": -0.2, "PBEsol": -0.2, "RPBE": -0.19}, {"member": "Σ9 (221)[1-10] symmetric tilt boundary", "r²SCAN": -0.35, "PBEsol": -0.32, "RPBE": -0.31}, {"member": "Σ5 (001) twist boundary", "r²SCAN": -0.14, "PBEsol": -0.11, "RPBE": -0.14}, {"member": "Σ7 (321)[-111] symmetric tilt boundary", "r²SCAN": -0.34, "PBEsol": -0.33, "RPBE": -0.3}, {"member": "Σ9 (114)[1-10] symmetric tilt boundary", "note": "The parted cell's thin grains or its second boundary changed as it relaxed. ", "r²SCAN": -0.21, "PBEsol": -0.12, "RPBE": -0.15}, {"member": "Σ5 (210)[001] symmetric tilt boundary", "note": "So its faces are metastable, and the value of a guest that disturbs them is unsure by up to about 0.5 eV.", "r²SCAN": -0.17, "PBEsol": -0.16, "RPBE": -0.16}, {"member": "Σ5 (310)[001] symmetric tilt boundary", "r²SCAN": -0.06, "PBEsol": -0.06, "RPBE": -0.07}], "agreement": {"margin": 0.05, "all methods": {"on_each_member's_sign": {"agree": 9, "disagree": 0}, "on_each_pair's_order": {"agree": 22, "disagree": 0, "too_close_to_tell": 14}}, "PBEsol against r²SCAN": {"on_each_member's_sign": {"agree": 9, "disagree": 0}, "on_each_pair's_order": {"agree": 24, "disagree": 0, "too_close_to_tell": 12}, "mean_difference": 0.0267, "mean_absolute_difference_as_percent_of_the_mean_size": 12.3, "mean_absolute_difference_in_changes_between_members_as_percent_of_their_mean_size": 26.5}, "RPBE against r²SCAN": {"on_each_member's_sign": {"agree": 9, "disagree": 0}, "on_each_pair's_order": {"agree": 23, "disagree": 0, "too_close_to_tell": 13}, "mean_difference": 0.0222, "mean_absolute_difference_as_percent_of_the_mean_size": 11.3, "mean_absolute_difference_in_changes_between_members_as_percent_of_their_mean_size": 21.7}}}]}